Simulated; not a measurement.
{"material": "Ia-3d Y₃Al₅O₁₂(110) on F-43m CdS(110)", "family": "junctions of semiconductors and insulators", "design": {"substrate": "CdS F-43m", "film": "Y3Al5O12", "fit": 1}, "method": "One abrupt interface between two stoichiometric slabs in vacuum, at 0 K, with the film strained to the substrate. Indices are on the axes of each space group's standard setting. Each crystal was relaxed beforehand in r²SCAN+rVV10 in VASP. The learned potential PET-MAD ranked its faces and endings, and with D3 chose the arrangement, and but for magnetic metals and some other magnets set the film's thinning and inner displacements and each slab's far face, which DFT holds as they are. r²SCAN+rVV10 in our DFT code (PAW, 480 eV, dipole correction) relaxed up to 6 Å on each side of the interface, and the same atoms of each slab alone, for up to three pairs of endings. The values are those of the pair with the highest work of separation less the cost of its two cuts, which is the potential's less what the bare slabs gain in DFT. That pair's bare film is then compared, by its shape, with a table, made once beforehand, of the substrates that this library's calculations relaxed for the same cut of its face. Here the most like of them lies clearly above the lowest in a cell that tiles this one, of those with no more paired anions. So the film is also started from that lowest slab, strained to fit, and relaxed and run in the same way as the search's. It ends 0.29 J/m² lower, so the work of separation, the film's bare levels and the dipole are that film's. The field that carries the film's band edges to the interface in the joined cell is still fitted with the search's own film. Band edges are those of the unstrained bulk crystals in HSE06, plus any spin–orbit shift, lined up by the atoms' potentials in each slab's middle, and followed to the interface along any field there. The spin–orbit shifts of CdS and Y₃Al₅O₁₂ are from r²SCAN in VASP.", "check_against_measurements": {"summary": "The valence offsets were compared with published measurements on 103 pairs, whatever face was measured, and the conduction offsets on 40, many of them derived from measured gaps. They were 0.91 and 0.93 eV off (root mean square). Half of the valence offsets were within 0.38 eV, but 19 missed by over 1 eV, and the worst by 3.9 eV. Sorted afterwards, those with a face that is said to be made neutral by a partly filled plane, or with a warning of a field, did no better than predicting no change, and those with a gap of over 6 eV were about 1.2 eV off. The work and the dipole are unchecked. About a fifth of the library was added after this comparison: most of its magnets, ordered alloys and semimetals, every crystal of over 24 atoms, and those with Pr, Nd or a noble gas.", "properties": {"valence offset": {"bar": "missed, with a mean error in a change of 0.92 eV, against a bar of 0.35 and 1.76 for predicting no change", "least_change_taken_as_resolved": "0.95 eV"}, "conduction offset": {"bar": "missed, with a mean error in a change of 0.70 eV, against a bar of 0.35 and 1.42 for predicting no change", "least_change_taken_as_resolved": "0.95 eV"}}}, "known_limit": "Our DFT code often warns that a k-mesh, which is shifted off Γ, lacks the crystal's symmetry. For 107 bulk crystals with that warning, the HSE06 gaps were within 0.1 eV of VASP's. Its effect on the slabs is untested.", "warnings": ["Only those faces of Y₃Al₅O₁₂ that have small cells were tried, so it may have one of lower energy.", "Nothing tests how far the two crystals would react in time, or whether this interface could be grown. Other faces, endings or oxygen contents can give very different values."], "caution": "Some of these results are doubtful; see the notes after them.", "substrate": {"formula": "CdS", "space_group": "F-43m", "lattice_lengths_A": [5.862, 5.862, 5.862], "face": "(110)", "cells_in_the_ending": 1, "outer_planes_before_relaxing": "CdS, CdS at 2.1 Å", "on_the_relaxed_bare_face": "each element's outermost atom lies at a depth of 0.0 Å for S and 0.7 Å for Cd", "hse06_gap_eV": 2.11, "r2scan_rvv10_gap_without_spin_orbit_coupling_eV": 1.5, "spin_orbit_coupling_included": true, "bare_ionisation_energy_eV": 6.7, "bare_electron_affinity_eV": 4.59}, "film": {"formula": "Y3Al5O12", "space_group": "Ia-3d", "lattice_lengths_A": [11.98, 11.98, 11.98], "face": "(110)", "cells_in_the_ending": 1, "outer_planes_before_relaxing": "O, YAl at 0.4 Å, O₃ at 1.0 Å, Y₂Al₂O₄ at 1.6 Å (the cut goes through a plane of O₄, and leaves it partly filled, with O)", "on_the_relaxed_bare_face": "each element's outermost atom lies at a depth of 0.0 Å for O, 0.6 Å for Y and 0.7 Å for Al", "note": "The lattice lengths are the unstrained crystal's, and the bare levels the strained film's.", "hse06_gap_eV": 6.25, "r2scan_rvv10_gap_without_spin_orbit_coupling_eV": 5.06, "spin_orbit_coupling_included": true, "bare_ionisation_energy_eV": 7.34, "bare_electron_affinity_eV": 1.09}, "fit": "1 cell of Y₃Al₅O₁₂(110) on 4 of CdS(110), with [1-1-1] along [1-1-1], in 97.2 Å² and 288 atoms; the film is strained by −2.1% and −2.1% in the plane and +1.5% along its normal", "values": {"valence_offset_eV": -1.62, "conduction_offset_eV": 2.52, "work_of_separation_J_per_m2": 1.11, "shortest_distance_across_A": 2.09, "interface_dipole_eV": -0.98, "alignment": "straddling (type I), with the lower conduction edge in CdS and the higher valence edge in CdS"}, "standard_errors": {}, "definitions": {"valence_offset_eV": "The film's valence edge less the substrate's.", "conduction_offset_eV": "The film's conduction edge less the substrate's.", "work_of_separation_J_per_m2": "The energy to part the interface into two relaxed slabs, with the film still strained.", "shortest_distance_across_A": "The shortest distance between an atom of the substrate and one of the film.", "interface_dipole_eV": "How far joining raises the film's levels against the substrate's, from where a common vacuum level puts them."}, "search": ["the learned potential PET-MAD, with D3's dispersion, relaxed 32 placings, and has a work of separation of 1.39 J/m² for this one, against its own bare slabs", "CdS ends, before relaxing and in one cell of its face, in CdS, CdS at 2.1 Å", "Y₃Al₅O₁₂ ends, before relaxing and in one cell of its face, in O, YAl at 0.4 Å, O₃ at 1.0 Å, Y₂Al₂O₄ at 1.6 Å (the cut goes through a plane of O₄, and leaves it partly filled, with O)"], "other_endings": [], "bonding": "shortest distance across 2.09 Å (O–Cd, the film's atom first); contacts within 1.17 times their covalent radii and 0.7 Å of both atoms' shortest: O–Cd 5.1 per nm² at 2.09–2.37 Å, Al–S 2.1 per nm² at 2.29–2.32 Å, Y–S 4.1 per nm² at 2.68–3.10 Å", "structure": {"cell_A": [[8.29, 5.862, 0.0], [-8.29, 5.862, 0.0], [0.0, 0.0, 57.6]], "symbols": "Cd S Cd S Cd S Cd S Cd S Cd S Cd S Cd S Cd S Cd S Cd S Cd S Cd S Cd S Cd S Cd S Cd S Cd S Cd S Cd S Cd S Cd S Cd S Cd S Cd S Cd S Cd S Cd S Cd S Cd S Cd S Cd S Cd S Cd S Cd S Cd S Cd S Cd S Cd S Cd S Cd S Cd S Cd S Cd S O Y Al O O O Y Y Al Al O O O O O O O O Al Al Al Al O O O O O O O O Y Y Al Al O O O O Y Y Al Al O O O O Y Y Al Al O O O O O O O O Al Al Al Al O O O O O O O O Y Y Al Al O O O O Y Y Al Al O O O O Y Y Al Al O O O O O O O O Al Al Al Al O O O O O O O O Y Y Al Al O O O O Y Y Al Al O O O O Y Y Al Al O O O O O O O O Al Al Al Al O O O O O O O O Y Y Al Al O O O O Y Y Al Al O O O O Y Y Al Al O O O O O O O O Al Al Al Al O O O O O O O O Y Y Al Al O O O Y Al O", "substrate_atoms": 88, "positions_from_the_learned_potential_A": [[-4.14, 6.3, 7.75], [-2.06, 7.45, 7.1], [-2.07, 8.83, 9.2], [4.15, 4.42, 9.37], [-4.14, 5.91, 11.43], [-2.07, 7.37, 11.34], [-2.07, 8.79, 13.44], [4.15, 4.4, 13.44], [-4.15, 5.86, 15.52], [-2.07, 7.33, 15.52], [-2.07, 8.79, 17.59], [4.15, 4.4, 17.59], [-4.15, 5.86, 19.66], [-2.07, 7.33, 19.66], [-2.07, 8.79, 21.73], [4.15, 4.4, 21.73], [-4.23, 5.89, 23.79], [-2.11, 7.23, 23.67], [-2.32, 9.74, 27.48], [3.9, 4.46, 25.99], [-4.97, 6.67, 27.54], [-2.34, 7.01, 27.52], [0.01, 0.44, 7.75], [2.08, 1.59, 7.1], [2.08, 2.96, 9.2], [0.01, 4.42, 9.37], [0.0, 0.05, 11.43], [2.08, 1.51, 11.34], [2.07, 2.93, 13.44], [-0.0, 4.4, 13.44], [0.0, 0.0, 15.52], [2.07, 1.47, 15.52], [2.07, 2.93, 17.59], [-0.0, 4.4, 17.59], [0.0, 0.0, 19.66], [2.07, 1.47, 19.66], [2.07, 2.93, 21.73], [-0.0, 4.4, 21.73], [8.11, 5.93, 23.81], [1.97, 1.49, 23.79], [1.75, 3.2, 25.7], [-0.19, 4.76, 25.96], [0.16, 11.29, 29.0], [0.83, 1.22, 27.19], [0.01, 6.3, 7.75], [2.08, 7.45, 7.1], [2.08, 8.83, 9.2], [0.01, 10.28, 9.37], [0.0, 5.91, 11.43], [2.08, 7.37, 11.34], [2.07, 8.79, 13.44], [-0.0, 10.26, 13.44], [0.0, 5.86, 15.52], [2.07, 7.33, 15.52], [2.07, 8.79, 17.59], [-0.0, 10.26, 17.59], [0.0, 5.86, 19.66], [2.07, 7.33, 19.66], [2.07, 8.79, 21.73], [-0.0, 10.26, 21.73], [0.05, 5.86, 23.64], [2.08, 7.38, 23.87], [1.92, 9.14, 25.77], [-0.42, 10.16, 25.81], [-0.73, 7.63, 25.77], [1.42, 7.87, 27.97], [4.15, 6.3, 7.75], [-2.06, 1.59, 7.1], [-2.07, 2.96, 9.2], [-4.14, 4.42, 9.37], [4.15, 5.91, 11.43], [-2.07, 1.51, 11.34], [-2.07, 2.93, 13.44], [-4.15, 4.4, 13.44], [4.15, 5.86, 15.52], [-2.07, 1.47, 15.52], [-2.07, 2.93, 17.59], [-4.15, 4.4, 17.59], [4.15, 5.86, 19.66], [-2.07, 1.47, 19.66], [-2.07, 2.93, 21.73], [-4.15, 4.4, 21.73], [4.21, 5.85, 23.83], [-2.16, 1.65, 23.92], [-2.2, 3.24, 26.05], [-4.37, 4.66, 26.01], [3.34, 6.5, 27.34], [5.73, 7.2, 27.65], [5.42, 6.63, 50.5], [-4.18, 8.52, 50.13], [4.18, 5.79, 49.73], [2.69, 5.08, 50.4], [-0.85, 10.55, 49.7], [-7.01, 6.39, 49.78], [-0.93, 1.08, 49.59], [1.17, 10.11, 49.31], [-0.65, 7.17, 49.09], [1.36, 4.4, 49.39], [-0.32, 3.95, 49.49], [0.94, 7.6, 49.43], [-4.37, 6.84, 48.98], [4.75, 4.29, 48.95], [-2.03, 8.17, 49.16], [2.31, 2.96, 48.91], [2.86, 8.86, 48.38], [-2.22, 2.5, 48.36], [-1.59, 4.12, 48.14], [-6.13, 7.04, 48.3], [-1.81, 9.99, 48.28], [2.19, 7.21, 48.13], [1.59, 5.41, 47.92], [-1.13, 5.94, 47.99], [6.61, 5.85, 47.54], [-6.22, 5.33, 47.48], [0.59, 1.6, 47.37], [-0.18, 9.5, 47.42], [-3.28, 4.72, 47.26], [3.88, 6.49, 47.88], [-2.98, 7.04, 47.22], [3.27, 4.06, 47.11], [5.47, 7.16, 47.3], [-4.95, 4.15, 47.19], [-2.8, 9.34, 46.67], [-5.08, 7.7, 46.63], [1.56, 7.46, 46.43], [-0.98, 3.85, 46.43], [0.19, 11.49, 46.12], [0.26, 5.63, 45.98], [0.23, 8.55, 46.02], [0.26, 2.67, 46.06], [-1.02, 7.43, 45.59], [1.51, 3.79, 45.58], [-5.01, 3.58, 45.48], [5.41, 7.63, 45.57], [3.34, 7.14, 44.95], [-2.87, 4.18, 45.04], [-4.97, 7.09, 45.0], [5.43, 4.14, 45.04], [3.8, 4.84, 45.01], [-3.34, 6.47, 44.97], [-0.18, 1.61, 44.75], [0.62, 9.65, 44.75], [-6.19, 5.9, 44.62], [6.62, 5.36, 44.62], [-1.16, 5.35, 44.08], [1.6, 5.91, 44.09], [2.29, 4.16, 43.92], [6.44, 7.09, 43.92], [-1.85, 7.1, 43.92], [2.29, 10.03, 43.92], [-2.55, 8.84, 43.75], [2.98, 2.42, 43.75], [2.48, 8.29, 43.21], [-2.04, 2.97, 43.21], [4.77, 6.72, 43.08], [-4.33, 4.54, 43.08], [0.8, 3.56, 42.89], [-0.37, 7.7, 42.89], [1.26, 1.24, 42.84], [-0.83, 10.02, 42.84], [1.26, 7.09, 42.83], [-0.83, 4.17, 42.83], [1.32, 10.62, 42.37], [-0.88, 0.64, 42.37], [-2.65, 6.74, 42.21], [3.09, 4.52, 42.22], [4.36, 8.56, 41.77], [-3.93, 8.56, 41.77], [-3.93, 5.62, 41.77], [4.36, 5.64, 41.77], [-5.2, 6.74, 41.32], [5.64, 4.52, 41.32], [-0.88, 4.76, 41.16], [1.32, 6.5, 41.16], [-0.83, 7.1, 40.7], [1.26, 4.16, 40.7], [-0.83, 1.22, 40.71], [1.26, 10.04, 40.71], [-0.37, 9.42, 40.64], [0.81, 1.84, 40.64], [3.96, 6.72, 40.45], [-3.53, 4.54, 40.45], [-2.04, 2.42, 40.32], [2.48, 8.84, 40.32], [2.99, 2.98, 39.79], [-2.55, 8.28, 39.79], [-1.85, 10.03, 39.62], [2.29, 7.1, 39.62], [-1.85, 4.17, 39.62], [-6.0, 7.1, 39.62], [-6.7, 5.35, 39.45], [7.13, 5.91, 39.45], [-1.67, 5.91, 38.91], [2.1, 5.35, 38.91], [0.62, 7.47, 38.78], [-0.18, 3.79, 38.78], [4.95, 4.77, 38.59], [-4.52, 6.49, 38.59], [5.41, 7.09, 38.54], [-4.97, 4.17, 38.54], [-2.88, 7.11, 38.53], [3.32, 4.16, 38.53], [-2.83, 3.57, 38.07], [3.26, 7.69, 38.07], [1.49, 1.59, 37.91], [-1.05, 9.67, 37.91], [0.22, 5.63, 37.47], [0.22, 11.49, 37.47], [0.22, 2.7, 37.47], [0.22, 8.56, 37.47], [-1.06, 1.59, 37.02], [1.49, 9.67, 37.02], [3.26, 3.57, 36.86], [-2.82, 7.69, 36.86], [-4.97, 7.09, 36.39], [5.41, 4.17, 36.39], [3.32, 7.11, 36.41], [-2.88, 4.16, 36.41], [-4.51, 4.77, 36.34], [4.95, 6.49, 36.34], [-0.18, 7.48, 36.15], [0.62, 3.78, 36.15], [2.1, 5.9, 36.02], [-1.67, 5.36, 36.02], [7.13, 5.35, 35.48], [-6.69, 5.91, 35.48], [2.29, 10.03, 35.32], [-1.85, 7.09, 35.32], [6.44, 7.1, 35.32], [2.29, 4.16, 35.32], [-2.55, 2.98, 35.15], [2.98, 8.28, 35.15], [2.47, 2.41, 34.62], [-2.04, 8.83, 34.64], [-3.52, 6.71, 34.5], [3.97, 4.54, 34.52], [0.81, 9.4, 34.28], [-0.37, 1.85, 34.28], [1.25, 7.11, 34.25], [-0.83, 4.16, 34.22], [1.25, 1.21, 34.21], [-0.82, 10.03, 34.24], [1.32, 4.76, 33.77], [-0.88, 6.5, 33.75], [5.64, 6.76, 33.63], [-5.19, 4.5, 33.62], [-3.94, 8.56, 33.19], [4.39, 8.57, 33.2], [4.41, 5.61, 33.21], [-3.93, 5.63, 33.19], [3.13, 6.72, 32.79], [-2.67, 4.53, 32.67], [-0.92, 10.65, 32.62], [-6.97, 6.46, 32.56], [-0.83, 1.24, 32.04], [1.16, 10.0, 31.99], [-0.8, 7.08, 32.08], [1.24, 4.2, 32.09], [-0.39, 3.59, 32.03], [0.85, 7.66, 32.03], [-4.36, 6.71, 31.9], [4.75, 4.52, 31.9], [-2.06, 8.26, 31.79], [2.47, 3.01, 31.73], [2.98, 8.77, 31.14], [-2.61, 2.43, 31.1], [-1.83, 4.13, 30.88], [-6.02, 7.08, 31.02], [-1.85, 10.02, 31.01], [2.4, 7.02, 31.17], [1.55, 5.43, 30.85], [-1.15, 5.95, 30.76], [6.51, 5.91, 30.38], [-6.08, 5.32, 30.27], [0.62, 1.57, 30.28], [-0.2, 9.66, 30.28], [-3.28, 4.8, 29.87], [3.68, 6.46, 29.94], [-3.0, 7.15, 30.08], [3.35, 4.13, 29.96], [5.33, 7.07, 29.87], [-4.82, 4.19, 30.11], [-2.86, 9.44, 29.54], [-5.04, 7.69, 29.53], [-0.86, 3.71, 29.32], [0.12, 5.58, 28.9], [0.52, 2.68, 28.94], [1.63, 4.02, 28.55]], "relaxed_positions_A": [[-4.14, 6.3, 7.75], [-2.06, 7.45, 7.1], [-2.07, 8.83, 9.2], [4.15, 4.42, 9.37], [-4.14, 5.91, 11.43], [-2.07, 7.37, 11.34], [-2.07, 8.79, 13.44], [4.15, 4.4, 13.44], [-4.15, 5.86, 15.52], [-2.07, 7.33, 15.52], [-2.07, 8.79, 17.59], [4.15, 4.4, 17.59], [-4.15, 5.86, 19.66], [-2.07, 7.33, 19.66], [-2.07, 8.79, 21.73], [4.15, 4.4, 21.73], [-4.43, 5.72, 23.85], [-2.27, 7.05, 23.49], [-2.06, 10.42, 27.75], [4.01, 4.37, 25.96], [-4.85, 6.57, 27.56], [-2.27, 6.8, 27.44], [0.01, 0.44, 7.75], [2.08, 1.59, 7.1], [2.08, 2.96, 9.2], [0.01, 4.42, 9.37], [0.0, 0.05, 11.43], [2.08, 1.51, 11.34], [2.07, 2.93, 13.44], [0.0, 4.4, 13.44], [0.0, 0.0, 15.52], [2.07, 1.47, 15.52], [2.07, 2.93, 17.59], [0.0, 4.4, 17.59], [0.0, 0.0, 19.66], [2.07, 1.47, 19.66], [2.07, 2.93, 21.73], [0.0, 4.4, 21.73], [8.09, 5.96, 23.81], [1.93, 1.5, 23.8], [1.79, 3.15, 25.76], [-0.16, 4.65, 26.0], [0.42, 11.25, 29.08], [0.93, 1.13, 27.22], [0.01, 6.3, 7.75], [2.08, 7.45, 7.1], [2.08, 8.83, 9.2], [0.01, 10.28, 9.37], [0.0, 5.91, 11.43], [2.08, 7.37, 11.34], [2.07, 8.79, 13.44], [0.0, 10.26, 13.44], [0.0, 5.86, 15.52], [2.07, 7.33, 15.52], [2.07, 8.79, 17.59], [0.0, 10.26, 17.59], [0.0, 5.86, 19.66], [2.07, 7.33, 19.66], [2.07, 8.79, 21.73], [0.0, 10.26, 21.73], [-0.05, 5.85, 23.8], [2.01, 7.33, 23.85], [1.66, 8.86, 25.87], [-0.5, 10.15, 25.74], [-2.23, 8.35, 25.54], [1.62, 7.93, 28.23], [4.15, 6.3, 7.75], [-2.06, 1.59, 7.1], [-2.07, 2.96, 9.2], [-4.14, 4.42, 9.37], [4.15, 5.91, 11.43], [-2.07, 1.51, 11.34], [-2.07, 2.93, 13.44], [-4.15, 4.4, 13.44], [4.15, 5.86, 15.52], [-2.07, 1.47, 15.52], [-2.07, 2.93, 17.59], [-4.15, 4.4, 17.59], [4.15, 5.86, 19.66], [-2.07, 1.47, 19.66], [-2.07, 2.93, 21.73], [-4.15, 4.4, 21.73], [4.13, 5.87, 23.82], [-2.21, 1.63, 23.91], [-2.26, 3.29, 25.98], [-4.55, 4.45, 26.02], [3.38, 6.46, 27.4], [5.78, 7.19, 27.66], [5.52, 6.59, 50.52], [-4.08, 8.48, 50.14], [4.28, 5.75, 49.75], [2.78, 5.04, 50.42], [-0.76, 10.51, 49.72], [-6.92, 6.35, 49.8], [-0.84, 1.04, 49.61], [1.26, 10.07, 49.33], [-0.55, 7.13, 49.11], [1.45, 4.36, 49.41], [-0.23, 3.91, 49.5], [1.04, 7.56, 49.45], [-4.28, 6.8, 48.99], [4.84, 4.25, 48.97], [-1.94, 8.13, 49.18], [2.4, 2.92, 48.93], [2.95, 8.82, 48.4], [-2.12, 2.46, 48.38], [-1.49, 4.08, 48.16], [-6.03, 7.0, 48.32], [-1.72, 9.95, 48.3], [2.28, 7.17, 48.15], [1.68, 5.37, 47.94], [-1.04, 5.9, 48.01], [6.7, 5.81, 47.56], [-6.13, 5.29, 47.5], [0.68, 1.56, 47.39], [-0.09, 9.46, 47.44], [-3.19, 4.68, 47.28], [3.98, 6.45, 47.9], [-2.88, 7.0, 47.24], [3.37, 4.02, 47.13], [5.57, 7.12, 47.31], [-4.86, 4.11, 47.21], [-2.71, 9.3, 46.69], [-4.99, 7.66, 46.65], [1.65, 7.42, 46.45], [-0.89, 3.81, 46.45], [0.28, 11.45, 46.14], [0.35, 5.59, 46.0], [0.32, 8.51, 46.04], [0.35, 2.63, 46.08], [-0.93, 7.39, 45.61], [1.61, 3.75, 45.6], [-4.91, 3.54, 45.5], [5.5, 7.59, 45.59], [3.43, 7.1, 44.97], [-2.78, 4.14, 45.06], [-4.88, 7.05, 45.02], [5.52, 4.1, 45.06], [3.89, 4.8, 45.03], [-3.24, 6.43, 44.99], [-0.09, 1.57, 44.77], [0.71, 9.61, 44.77], [-6.09, 5.86, 44.64], [6.72, 5.32, 44.64], [-1.07, 5.31, 44.1], [1.69, 5.87, 44.1], [2.38, 4.12, 43.94], [6.53, 7.05, 43.94], [-1.76, 7.06, 43.94], [2.38, 9.99, 43.94], [-2.45, 8.8, 43.77], [3.08, 2.38, 43.77], [2.57, 8.25, 43.23], [-1.95, 2.93, 43.23], [4.86, 6.68, 43.1], [-4.24, 4.5, 43.1], [0.9, 3.52, 42.91], [-0.28, 7.66, 42.91], [1.35, 1.2, 42.86], [-0.73, 9.98, 42.86], [1.36, 7.05, 42.85], [-0.73, 4.13, 42.85], [1.41, 10.58, 42.39], [-0.79, 0.6, 42.39], [-2.56, 6.7, 42.23], [3.18, 4.48, 42.23], [4.46, 8.52, 41.79], [-3.84, 8.52, 41.79], [-3.83, 5.58, 41.79], [4.46, 5.6, 41.79], [-5.11, 6.7, 41.34], [5.73, 4.48, 41.34], [-0.79, 4.72, 41.18], [1.41, 6.46, 41.18], [-0.73, 7.06, 40.71], [1.35, 4.12, 40.71], [-0.73, 1.18, 40.73], [1.35, 10.0, 40.73], [-0.28, 9.38, 40.66], [0.9, 1.8, 40.66], [4.05, 6.68, 40.47], [-3.43, 4.5, 40.47], [-1.95, 2.38, 40.34], [2.57, 8.8, 40.34], [3.08, 2.94, 39.8], [-2.46, 8.24, 39.8], [-1.76, 9.99, 39.64], [2.38, 7.06, 39.64], [-1.76, 4.13, 39.64], [-5.91, 7.06, 39.64], [-6.6, 5.31, 39.47], [7.22, 5.87, 39.47], [-1.57, 5.87, 38.93], [2.19, 5.31, 38.93], [0.71, 7.43, 38.8], [-0.09, 3.75, 38.8], [5.04, 4.73, 38.61], [-4.42, 6.45, 38.61], [5.5, 7.05, 38.56], [-4.88, 4.13, 38.56], [-2.79, 7.07, 38.55], [3.41, 4.12, 38.55], [-2.73, 3.53, 38.09], [3.35, 7.65, 38.09], [1.58, 1.55, 37.93], [-0.96, 9.63, 37.93], [0.31, 5.59, 37.48], [0.31, 11.45, 37.49], [0.31, 2.66, 37.49], [0.31, 8.52, 37.49], [-0.96, 1.55, 37.04], [1.58, 9.63, 37.04], [3.35, 3.53, 36.88], [-2.73, 7.65, 36.88], [-4.88, 7.05, 36.41], [5.5, 4.13, 36.41], [3.41, 7.07, 36.43], [-2.79, 4.12, 36.43], [-4.42, 4.73, 36.36], [5.04, 6.45, 36.36], [-0.09, 7.44, 36.17], [0.71, 3.74, 36.17], [2.2, 5.86, 36.04], [-1.57, 5.32, 36.04], [7.22, 5.31, 35.5], [-6.6, 5.87, 35.5], [2.38, 9.99, 35.34], [-1.76, 7.05, 35.34], [6.53, 7.06, 35.34], [2.38, 4.12, 35.34], [-2.45, 2.94, 35.17], [3.08, 8.24, 35.17], [2.56, 2.38, 34.63], [-1.95, 8.79, 34.64], [-3.43, 6.67, 34.52], [4.06, 4.5, 34.53], [0.9, 9.36, 34.29], [-0.28, 1.81, 34.29], [1.34, 7.06, 34.27], [-0.74, 4.12, 34.24], [1.35, 1.17, 34.23], [-0.73, 9.99, 34.25], [1.41, 4.73, 33.78], [-0.8, 6.46, 33.75], [5.74, 6.71, 33.64], [-5.1, 4.47, 33.63], [-3.84, 8.52, 33.21], [4.48, 8.53, 33.22], [4.5, 5.57, 33.22], [-3.83, 5.59, 33.2], [3.22, 6.67, 32.8], [-2.58, 4.49, 32.67], [-0.83, 10.61, 32.62], [-6.87, 6.43, 32.58], [-0.73, 1.19, 32.06], [1.28, 9.95, 32.04], [-0.72, 7.04, 32.07], [1.33, 4.17, 32.11], [-0.3, 3.55, 32.04], [0.93, 7.62, 32.03], [-4.25, 6.68, 31.91], [4.85, 4.49, 31.9], [-1.96, 8.23, 31.76], [2.56, 2.98, 31.75], [3.09, 8.72, 31.18], [-2.51, 2.39, 31.12], [-1.74, 4.09, 30.9], [-5.9, 7.05, 31.05], [-1.75, 9.99, 31.03], [2.48, 6.97, 31.18], [1.64, 5.38, 30.85], [-1.06, 5.91, 30.75], [6.62, 5.86, 30.35], [-5.95, 5.27, 30.31], [0.74, 1.54, 30.29], [-0.09, 9.64, 30.31], [-3.19, 4.74, 29.87], [3.78, 6.4, 29.95], [-2.9, 7.12, 30.03], [3.44, 4.08, 29.97], [5.41, 7.03, 29.91], [-4.73, 4.1, 30.1], [-2.75, 9.41, 29.49], [-4.95, 7.66, 29.55], [-0.76, 3.67, 29.33], [0.2, 5.55, 28.86], [0.63, 2.65, 28.95], [1.73, 3.98, 28.52]], "largest_force_eV_per_A": 0.026}, "notes_on_the_results": {"warnings": ["In the slab of Y₃Al₅O₁₂, the elements' potentials have shifted from the bulk's by amounts that differ by 0.26 eV, and their mean places its edges.", "Y₃Al₅O₁₂'s bare levels, and so the dipole, are those of its partly filled plane, and may be far from a real surface's. So may the line-up, where the crystals hardly bond.", "The joined cell has rearranged, moving an atom of Cd in CdS by 4.1 Å, and another search could end elsewhere.", "The crystals have begun to react or mix, and the values include that. These atoms have lost at least half of their shortest bonds to their own crystal, and are bonded to the other: 1 Cd of CdS (from S to O).", "Alone, the slab of Y₃Al₅O₁₂ has rearranged, moving an atom of O by 2.6 Å. Its bare levels are that slab's, and the work is measured against it.", "The joined cell is the search's own, and wasn't started again from the lower bare film, so it may not be the lowest. A lower one would have a higher work, and could have another line-up and dipole.", "The comparison with measurements had each search's own bare slabs and joined cell, so it doesn't test a work that is found this way."]}, "run_times": ["structure search with the learned potential PET-MAD and D3 (288 atoms): 1,139 s on 16 vCPUs (AMD EPYC).", "r²SCAN+rVV10 potentials and edges of a bulk crystal in our DFT code, 2 runs (2 to 80 atoms): 13 s each on 16 vCPUs (AMD EPYC, Intel Xeon).", "HSE06 band edges of a bulk crystal in our DFT code (2 atoms): 7 s on 16 vCPUs (Intel Xeon).", "HSE06 band edges of a bulk crystal in our DFT code (80 atoms): 28 s on 60 vCPUs (AMD EPYC).", "r²SCAN+rVV10 relaxation of a slab in our DFT code, 3 runs (88 to 288 atoms): 66 to 2,345 s each on 16 vCPUs (AMD EPYC).", "r²SCAN+rVV10 single point of a slab in our DFT code, 3 runs (88 to 288 atoms): 50 to 359 s each on 16 vCPUs (AMD EPYC, Intel Xeon).", "r²SCAN+rVV10 relaxation of the film that starts from the table's slab in our DFT code (200 atoms): 233 s on 16 vCPUs (Intel Xeon).", "r²SCAN+rVV10 single point of the film that starts from the table's slab in our DFT code (200 atoms): 108 s on 16 vCPUs (Intel Xeon).", "HSE06 band edges of CdS, at listed points and over the zone, in our DFT code (2 atoms): 10 s on 16 vCPUs (AMD EPYC).", "HSE06 band edges of Y₃Al₅O₁₂, at listed points and over the zone, in our DFT code (80 atoms): 61 s on 16 vCPUs (AMD EPYC)."]}